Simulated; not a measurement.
{"title": "Ordered monolayers of R–CH=CH₂ (R = dodecyl) on Ge(111), with one H on each top Ge atom", "method": "Plane-wave PAW DFT in VASP 6.6.1, at 0 K with no vibrations. rev-vdW-DF2 relaxed the structures, and r²SCAN+rVV10, optB88-vdW and BEEF-vdW are single points on those. The three vdW-DFs use VASP's recommended PAW datasets at 500 eV, and r²SCAN+rVV10 harder ones at 600 eV. The single points have real-space projectors, a dipole correction and on a metal a finer mesh of k-points than the relaxations. Smearing is Gaussian, of 0.15 eV on a metal and otherwise 0.03, and energies are extrapolated to none. At each density, rigid molecules with extended chains were packed from random starts, the learned potential PET-MAD-S with D3 relaxed and varied the best of those, and DFT relaxed the lowest few. The free molecule is the lowest of up to four conformers, with its chain extended.", "known_errors": "This kind of calculation missed our marks against measured monolayers, each of which was compared at its measured density, or else at the one with the lowest energy per molecule. For 33 layers the change of work function was off by 0.5 to 0.6 eV (69 to 87%, by the functional), mostly too negative, which is about as poor as guessing one value. Only 8 of those were measured from a clean face, and there rev-vdW-DF2 was off by 0.4 eV (56%). The tilts of 22 were off by 23° (109%), mostly too large. The thicknesses of 13 were off by 18%, and the densities of 18 by 19%, both mostly too small. The energies are unchecked. A second, harder search of 55 random layers found a packing over 0.1 eV lower for 3 of them, by up to 0.3 eV (16%). It moved their changes of work function, which depend strongly on the packing, by about 0.14 eV (12%) on average, and by up to 1.6 eV. Finer k-points moved 16 layers' energies by at most 0.02 eV (0.3% on average). The layer is a perfect crystal with at most three molecules in its cell, on a flat face. So small a cell can space the heads unevenly, which overstates a layer's crowding. A real layer has disordered chains, domains and pinholes, and may rebuild the face, as thiolates do on Cu, Ag and Au by binding adatoms. The search started from the stated form of the head, with acidic protons free to move, so another form may be lower. No barrier to forming the layer, or to its falling apart, was calculated. The energies leave out the entropy that a gas loses on binding, and any solvent, so they don't by themselves say which density forms. ", "face": {"name": "Ge(111), with one H on each top Ge atom", "made": "The slab was cut from the bulk crystal, with 3 bilayers and an H-capped back. The lowest bilayer and its H are held. It keeps the lattice constants of r²SCAN+rVV10, and was relaxed again in each layer's own cell."}, "molecule": {"formula": "C₁₄H₂₈", "smiles": "C=CCCCCCCCCCCCC", "R": "dodecyl"}, "equation": "Ge–H* + R–CH=CH₂ → Ge–CH₂CH₂R*", "notation": "* marks what is on the face, and a negative energy is downhill from the clean face and the gas. A tilt is from the face's normal, and the thickness runs from the clean face's highest atom to each molecule's highest, both other than H, and is averaged over the cell's molecules. The change of work function is that of the vacuum level over the face, against that under the slab. It leaves out band bending.", "layers": [{"molecules_per_nm²": 4.81, "area_per_molecule_Å²": 20.8, "molecules_in_the_cell": 2, "k_points": "2×4", "energy_of_the_equation_per_molecule_eV": {"rev-vdW-DF2": -2.31, "r²SCAN+rVV10": -2.44, "optB88-vdW": -2.76, "BEEF-vdW": -1.83}, "energy_per_area_in_rev-vdW-DF2_eV_per_nm²": -11.1, "change_of_work_function_eV": {"rev-vdW-DF2": -0.88, "r²SCAN+rVV10": -0.88, "optB88-vdW": -0.9, "BEEF-vdW": -0.9}, "tilt_of_each_tail_degrees": [35, 34], "thickness_Å": 15.6, "gauche_bonds_within_the_cell's_tails": 0, "each_molecule's_bonds_to_the_face_Å": ["C–Ge 2.01", "C–Ge 2.01"], "packings_relaxed_with_the_potential": 80, "DFT's_other_packings_above_it_eV_per_molecule": [0.02, 0.03]}, {"molecules_per_nm²": 3.61, "area_per_molecule_Å²": 27.7, "molecules_in_the_cell": 1, "k_points": "3×4", "energy_of_the_equation_per_molecule_eV": {"rev-vdW-DF2": -2.26, "r²SCAN+rVV10": -2.38, "optB88-vdW": -2.68, "BEEF-vdW": -1.84}, "energy_per_area_in_rev-vdW-DF2_eV_per_nm²": -8.1, "change_of_work_function_eV": {"rev-vdW-DF2": -0.72, "r²SCAN+rVV10": -0.72, "optB88-vdW": -0.74, "BEEF-vdW": -0.73}, "tilt_of_each_tail_degrees": [51], "thickness_Å": 12.5, "gauche_bonds_within_the_cell's_tails": 0, "each_molecule's_bonds_to_the_face_Å": ["C–Ge 2.01"], "packings_relaxed_with_the_potential": 80, "DFT's_other_packings_above_it_eV_per_molecule": [0.04, 0.09]}], "between_the_densities": {"molecules_per_nm²_with_the_lowest_energy_per_molecule": {"rev-vdW-DF2": 4.81, "r²SCAN+rVV10": 4.81, "optB88-vdW": 4.81, "BEEF-vdW": 3.61}, "one_density_is_within_0.05_eV_of_the_lowest_in_every_method": true, "energy_of_each_added_molecule_eV": {"from 3.61 to 4.81 per nm²": {"rev-vdW-DF2": -2.5, "r²SCAN+rVV10": -2.6, "optB88-vdW": -3.0, "BEEF-vdW": -1.8}}, "note": "An added molecule's energy is a small difference between two layers, which magnifies their errors several times."}, "structure_of_one_layer": {"molecules_per_nm²": 3.61, "cell_Å": [[-0.0, 6.928, 0.0], [-4.0, 0.0, 0.0], [0.0, 0.0, 48.0]], "atoms_Å": ["Ge 0.00 0.00 2.54 held", "H 0.00 0.00 1.00 held", "Ge 0.00 2.31 3.36 held", "Ge -4.01 2.31 5.81", "Ge -2.01 1.14 6.62", "Ge -2.01 1.14 9.06", "Ge -4.02 6.92 9.87", "H -4.04 7.05 11.43", "Ge -2.00 3.46 2.54 held", "H -2.00 3.46 1.00 held", "Ge -2.00 5.77 3.36 held", "Ge -2.00 5.75 5.82", "Ge -4.00 4.60 6.69", "Ge -4.00 4.57 9.17", "Ge -1.99 3.39 9.98", "C -1.99 3.34 11.99", "C -2.41 4.71 12.52", "C -2.39 4.93 14.03", "C -2.81 6.37 14.35", "C -2.99 6.71 15.82", "C -3.43 8.16 16.02", "C -3.74 8.54 17.46", "C -4.15 10.01 17.62", "C -4.54 10.38 19.05", "C -4.93 11.85 19.22", "C -5.33 12.21 20.65", "C -5.71 13.68 20.82", "C -6.11 14.06 22.25", "C -6.49 15.53 22.39", "H -2.68 2.54 12.32", "H -0.97 3.06 12.32", "H -1.78 5.50 12.05", "H -3.44 4.93 12.17", "H -3.07 4.21 14.52", "H -1.38 4.73 14.44", "H -2.08 7.06 13.90", "H -3.77 6.57 13.82", "H -3.75 6.03 16.27", "H -2.05 6.52 16.38", "H -4.32 8.35 15.39", "H -2.64 8.83 15.62", "H -4.54 7.89 17.85", "H -2.85 8.34 18.10", "H -5.00 10.22 16.94", "H -3.32 10.66 17.29", "H -3.71 10.14 19.73", "H -5.39 9.73 19.38", "H -4.08 12.48 18.91", "H -5.77 12.09 18.53", "H -6.19 11.58 20.96", "H -4.50 11.96 21.34", "H -4.86 14.32 20.50", "H -6.54 13.93 20.13", "H -5.27 13.82 22.94", "H -6.96 13.42 22.56", "H -6.80 15.78 23.42", "H -5.65 16.19 22.12", "H -7.33 15.78 21.72"]}, "run_times": ["rev-vdW-DF2 relaxation of a molecule in VASP, with the learned potential PET-MAD-S choosing the steps, 2 runs (42 atoms): 369 to 515 s each on 32 vCPUs (AMD EPYC).", "single points of a molecule in VASP, in rev-vdW-DF2, optB88-vdW, BEEF-vdW (42 atoms): 471 s on 32 vCPUs (AMD EPYC).", "single points of a molecule in VASP, in r²SCAN+rVV10 (42 atoms): 364 s on 32 vCPUs (AMD EPYC).", "search over packings with the learned potential PET-MAD-S and D3 (108 atoms): 794 s on 32 vCPUs (AMD EPYC).", "rev-vdW-DF2 relaxation in VASP, with the learned potential PET-MAD-S choosing the steps, 6 runs (58 to 108 atoms): 409 to 2,254 s each on 32 vCPUs (AMD EPYC, Intel Xeon).", "rev-vdW-DF2 relaxation in VASP, with the learned potential PET-MAD-S choosing the steps, 4 runs (16 to 24 atoms): 437 to 640 s each on 16 vCPUs (AMD EPYC).", "single points in VASP, in rev-vdW-DF2, optB88-vdW, BEEF-vdW, 2 runs (58 to 108 atoms): 704 to 2,121 s each on 32 vCPUs (AMD EPYC).", "single points in VASP, in r²SCAN+rVV10, 4 runs (16 to 108 atoms): 456 to 1,072 s each on 32 vCPUs (AMD EPYC).", "single points in VASP, in rev-vdW-DF2, with spin, 2 runs (58 to 108 atoms): 319 to 836 s each on 32 vCPUs (AMD EPYC).", "single points in VASP, in rev-vdW-DF2, optB88-vdW, BEEF-vdW, 2 runs (16 to 24 atoms): 1,128 to 1,718 s each on 16 vCPUs (AMD EPYC).", "search over packings with the learned potential PET-MAD-S and D3 (58 atoms): 341 s on 16 vCPUs (AMD EPYC)."]}